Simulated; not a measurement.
{"material": "Pn-3m Ag₂O(110) on C2/c Nb₂O₅(001)", "family": "junctions of semiconductors and insulators", "design": {"substrate": "Nb2O5", "film": "Ag2O", "fit": 1}, "method": "One abrupt interface between two stoichiometric slabs in vacuum, at 0 K, with the film strained to the substrate. Indices are on the axes of each space group's standard setting. Each crystal was relaxed beforehand in r²SCAN+rVV10 in VASP. The learned potential PET-MAD ranked its faces and endings, and with D3 chose the arrangement, and but for magnetic metals and some other magnets set the film's thinning and inner displacements and each slab's far face, which DFT holds as they are. r²SCAN+rVV10 in our DFT code (PAW, 480 eV, dipole correction) relaxed up to 6 Å on each side of the interface, and the same atoms of each slab alone, for up to three pairs of endings. The values are those of the pair with the highest work of separation less the cost of its two cuts, which is the potential's less what the bare slabs gain in DFT. Band edges are those of the unstrained bulk crystals in HSE06, plus any spin–orbit shift from r²SCAN in VASP, lined up by the atoms' potentials in each slab's middle, and followed to the interface along any field there.", "check_against_measurements": {"summary": "The valence offsets were compared with published measurements on 103 pairs, whatever face was measured, and the conduction offsets on 40, many of them derived from measured gaps. They were 0.91 and 0.93 eV off (root mean square). Half of the valence offsets were within 0.38 eV, but 19 missed by over 1 eV, and the worst by 3.9 eV. Sorted afterwards, those with a face that is said to be made neutral by a partly filled plane, or with a warning of a field, did no better than predicting no change, and those with a gap of over 6 eV were about 1.2 eV off. The work and the dipole are unchecked. About a fifth of the library was added after this comparison: most of its magnets, ordered alloys and semimetals, every crystal of over 24 atoms, and those with Pr, Nd or a noble gas.", "properties": {"valence offset": {"bar": "missed, with a mean error in a change of 0.92 eV, against a bar of 0.35 and 1.76 for predicting no change", "least_change_taken_as_resolved": "0.95 eV"}, "conduction offset": {"bar": "missed, with a mean error in a change of 0.70 eV, against a bar of 0.35 and 1.42 for predicting no change", "least_change_taken_as_resolved": "0.95 eV"}}}, "known_limit": "Our DFT code often warns that a k-mesh, which is shifted off Γ, lacks the crystal's symmetry. For 107 bulk crystals with that warning, the HSE06 gaps were within 0.1 eV of VASP's. Its effect on the slabs is untested.", "warnings": ["Nothing tests how far the two crystals would react in time, or whether this interface could be grown. Other faces, endings or oxygen contents can give very different values."], "caution": "Some of these results are doubtful; see the notes after them.", "substrate": {"formula": "Nb2O5", "space_group": "C2/c", "lattice_lengths_A": [12.77, 4.868, 5.545], "face": "(001)", "cells_in_the_ending": 1, "outer_planes_before_relaxing": "O, O at 0.9 Å, Nb₂O at 1.5 Å, O at 2.2 Å", "on_the_relaxed_bare_face": "each element's outermost atom lies at a depth of 0.0 Å for O and 1.4 Å for Nb", "hse06_gap_eV": 4.11, "r2scan_rvv10_gap_without_spin_orbit_coupling_eV": 3.09, "spin_orbit_coupling_included": true, "bare_ionisation_energy_eV": 8.95, "bare_electron_affinity_eV": 4.85}, "film": {"formula": "Ag2O", "space_group": "Pn-3m", "lattice_lengths_A": [4.729, 4.729, 4.729], "face": "(110)", "cells_in_the_ending": 1, "outer_planes_before_relaxing": "Ag, Ag₂O₂ at 1.7 Å (the cut goes through a plane of Ag₂, and leaves it partly filled, with Ag)", "on_the_relaxed_bare_face": "each element's outermost atom lies at a depth of 0.0 Å for Ag and 0.2 Å for O", "note": "The lattice lengths are the unstrained crystal's, and the bare levels the strained film's.", "hse06_gap_eV": 1.03, "r2scan_rvv10_gap_without_spin_orbit_coupling_eV": 0.24, "spin_orbit_coupling_included": true, "bare_ionisation_energy_eV": 5.75, "bare_electron_affinity_eV": 4.72}, "fit": "2 cells of Ag₂O(110) on 2 of Nb₂O₅(001), with [001] along [010], in 62.2 Å² and 182 atoms; the film is strained by +2.9% and −4.5% in the plane and +1.6% along its normal", "values": {"valence_offset_eV": 1.6, "conduction_offset_eV": -1.48, "work_of_separation_J_per_m2": 1.18, "shortest_distance_across_A": 1.93, "interface_dipole_eV": -1.6, "alignment": "straddling (type I), with the lower conduction edge in Ag₂O and the higher valence edge in Ag₂O"}, "standard_errors": {}, "definitions": {"valence_offset_eV": "The film's valence edge less the substrate's.", "conduction_offset_eV": "The film's conduction edge less the substrate's.", "work_of_separation_J_per_m2": "The energy to part the interface into two relaxed slabs, with the film still strained.", "shortest_distance_across_A": "The shortest distance between an atom of the substrate and one of the film.", "interface_dipole_eV": "How far joining raises the film's levels against the substrate's, from where a common vacuum level puts them."}, "search": ["the learned potential PET-MAD, with D3's dispersion, relaxed 32 placings, and has a work of separation of 1.14 J/m² for this one", "Nb₂O₅ ends, before relaxing and in one cell of its face, in O, O at 0.9 Å, Nb₂O at 1.5 Å, O at 2.2 Å", "Ag₂O ends, before relaxing and in one cell of its face, in Ag, Ag₂O₂ at 1.7 Å (the cut goes through a plane of Ag₂, and leaves it partly filled, with Ag)"], "other_endings": [], "bonding": "shortest distance across 1.93 Å (O–Nb, the film's atom first); contacts within 1.17 times their covalent radii and 0.7 Å of both atoms' shortest: O–Nb 3.2 per nm² at 1.93–2.08 Å, Ag–O 4.8 per nm² at 2.10–2.44 Å", "structure": {"cell_A": [[4.868, 0.0, 0.0], [0.0, 12.77, 0.0], [0.0, 0.0, 56.0]], "symbols": "O O Nb O Nb O O O O Nb O Nb O O O O Nb O Nb O O O O Nb O Nb O O O O Nb O Nb O O O O Nb O Nb O O O O Nb O Nb O O O O Nb O Nb O O O O Nb O Nb O O O O Nb O Nb O O O O Nb O Nb O O O O Nb O Nb O O O O Nb O Nb O O O O Nb O Nb O O Ag Ag Ag O O Ag Ag Ag Ag O O Ag Ag Ag Ag O O Ag Ag Ag Ag O O Ag Ag Ag Ag O O Ag Ag Ag Ag O O Ag Ag Ag Ag O O Ag Ag Ag Ag O O Ag Ag Ag Ag O O Ag Ag Ag Ag O O Ag Ag Ag Ag O O Ag Ag Ag Ag O O Ag Ag Ag Ag O O Ag Ag Ag Ag O O Ag", "substrate_atoms": 98, "positions_from_the_learned_potential_A": [[4.67, 0.32, 7.08], [2.28, 1.42, 8.02], [3.74, 0.07, 8.47], [0.84, 4.54, 8.23], [1.22, 2.75, 8.82], [4.51, 1.91, 9.38], [2.74, 5.8, 9.78], [2.13, 3.0, 10.32], [2.75, 0.4, 10.73], [3.68, 5.74, 11.34], [4.37, 3.96, 11.31], [3.68, 2.14, 11.41], [0.35, 1.17, 12.04], [2.15, 5.05, 12.54], [2.71, 2.17, 12.9], [4.52, 6.04, 13.41], [1.18, 5.02, 14.06], [0.49, 3.24, 14.07], [1.18, 1.46, 14.07], [4.52, 0.44, 14.72], [2.71, 4.31, 15.23], [2.16, 1.45, 15.58], [0.35, 5.32, 16.09], [3.69, 4.3, 16.74], [4.38, 2.52, 16.74], [3.69, 0.74, 16.75], [2.79, 6.1, 17.4], [2.16, 3.59, 17.91], [2.71, 0.73, 18.26], [4.52, 4.6, 18.77], [1.18, 3.58, 19.42], [0.49, 1.8, 19.42], [1.18, 0.02, 19.43], [2.08, 5.38, 20.07], [2.68, 2.88, 20.66], [2.15, 0.04, 20.93], [0.33, 3.89, 21.47], [3.66, 2.88, 22.16], [4.38, 1.1, 22.12], [1.31, 5.72, 22.05], [2.82, 4.72, 22.77], [2.3, 2.22, 23.53], [0.33, 5.76, 23.56], [4.63, 3.28, 24.19], [1.19, 2.49, 24.98], [0.68, 0.58, 25.06], [3.67, 5.24, 24.73], [2.37, 3.98, 25.5], [4.73, 5.46, 26.18], [2.24, 6.71, 7.08], [4.71, 7.81, 8.02], [1.3, 6.46, 8.47], [3.27, 10.93, 8.23], [3.66, 9.13, 8.82], [2.08, 8.3, 9.38], [0.31, 12.18, 9.78], [4.56, 9.39, 10.32], [0.32, 6.79, 10.73], [1.25, 12.12, 11.34], [1.93, 10.35, 11.31], [1.25, 8.52, 11.41], [2.78, 7.55, 12.04], [4.59, 11.44, 12.54], [0.28, 8.55, 12.9], [2.08, 12.43, 13.41], [3.61, 11.41, 14.06], [2.92, 9.63, 14.07], [3.61, 7.84, 14.07], [2.08, 6.82, 14.72], [0.28, 10.7, 15.23], [4.59, 7.83, 15.58], [2.79, 11.71, 16.09], [1.26, 10.69, 16.74], [1.95, 8.91, 16.74], [1.26, 7.12, 16.75], [0.35, 12.49, 17.4], [4.59, 9.98, 17.91], [0.28, 7.11, 18.26], [2.08, 10.99, 18.77], [3.61, 9.97, 19.42], [2.92, 8.19, 19.42], [3.61, 6.4, 19.43], [4.52, 11.77, 20.07], [0.24, 9.27, 20.63], [4.59, 6.4, 20.92], [2.77, 10.29, 21.47], [1.21, 9.26, 22.14], [1.97, 7.5, 22.04], [3.71, 12.08, 22.08], [0.37, 11.13, 22.76], [4.76, 8.54, 23.43], [2.76, 12.16, 23.63], [2.14, 9.67, 24.13], [3.6, 8.82, 24.88], [2.91, 6.92, 24.71], [1.25, 11.56, 24.8], [4.68, 10.41, 25.33], [2.25, 11.4, 26.32], [0.86, 0.29, 48.92], [3.95, 11.33, 47.96], [3.94, 8.39, 47.94], [2.83, 0.28, 48.06], [0.46, 9.85, 48.21], [1.57, 9.86, 46.5], [1.83, 0.27, 46.22], [4.03, 8.27, 44.7], [4.04, 11.44, 44.69], [2.72, 9.86, 44.77], [0.47, 0.28, 44.66], [1.66, 0.27, 43.0], [1.66, 9.85, 43.0], [4.09, 11.44, 41.3], [4.09, 8.26, 41.3], [2.81, 0.27, 41.3], [0.51, 9.85, 41.3], [1.66, 9.85, 39.6], [1.66, 0.27, 39.6], [4.09, 8.25, 37.91], [4.09, 11.45, 37.9], [2.81, 9.85, 37.9], [0.51, 0.27, 37.91], [1.66, 0.27, 36.21], [1.66, 9.85, 36.21], [4.09, 11.44, 34.51], [4.09, 8.26, 34.51], [2.81, 0.27, 34.51], [0.51, 9.85, 34.51], [1.66, 9.85, 32.81], [1.66, 0.27, 32.81], [3.8, 8.23, 31.15], [4.14, 11.34, 31.35], [2.6, 9.89, 30.98], [0.5, 0.32, 31.15], [2.14, 0.01, 29.87], [0.94, 9.53, 29.58], [3.42, 10.1, 27.98], [4.59, 7.38, 28.3], [3.83, 11.98, 28.89], [3.44, 8.44, 26.75], [1.68, 5.67, 27.21], [0.86, 6.68, 48.92], [3.95, 4.95, 47.96], [3.94, 2.0, 47.94], [2.83, 6.66, 48.06], [0.46, 3.47, 48.21], [1.57, 3.47, 46.5], [1.83, 6.66, 46.22], [4.03, 1.88, 44.7], [4.04, 5.06, 44.69], [2.72, 3.47, 44.77], [0.47, 6.66, 44.66], [1.66, 6.66, 43.0], [1.66, 3.47, 43.0], [4.09, 5.06, 41.3], [4.09, 1.87, 41.3], [2.81, 6.66, 41.3], [0.51, 3.47, 41.3], [1.66, 3.47, 39.6], [1.66, 6.66, 39.6], [4.09, 1.87, 37.91], [4.09, 5.06, 37.9], [2.81, 3.47, 37.9], [0.51, 6.66, 37.91], [1.66, 6.66, 36.21], [1.66, 3.47, 36.21], [4.09, 5.06, 34.51], [4.09, 1.87, 34.51], [2.81, 6.66, 34.51], [0.51, 3.47, 34.51], [1.66, 3.47, 32.81], [1.66, 6.66, 32.81], [4.02, 1.88, 31.06], [3.85, 4.9, 31.27], [2.53, 3.32, 30.91], [0.2, 6.61, 31.35], [1.66, 6.24, 29.94], [1.83, 2.8, 28.92], [4.28, 3.96, 28.01], [4.2, 1.18, 28.04], [3.18, 5.66, 28.7], [0.76, 2.47, 27.04], [0.77, 11.66, 27.77]], "relaxed_positions_A": [[4.67, 0.32, 7.08], [2.28, 1.42, 8.02], [3.74, 0.07, 8.47], [0.84, 4.54, 8.23], [1.22, 2.75, 8.82], [4.51, 1.91, 9.38], [2.74, 5.8, 9.78], [2.13, 3.0, 10.32], [2.75, 0.4, 10.73], [3.68, 5.74, 11.34], [4.37, 3.96, 11.31], [3.68, 2.14, 11.41], [0.35, 1.17, 12.04], [2.15, 5.05, 12.54], [2.71, 2.17, 12.9], [4.52, 6.04, 13.41], [1.18, 5.02, 14.06], [0.49, 3.24, 14.07], [1.18, 1.46, 14.07], [4.52, 0.44, 14.72], [2.71, 4.31, 15.23], [2.16, 1.45, 15.58], [0.35, 5.32, 16.09], [3.69, 4.3, 16.74], [4.38, 2.52, 16.74], [3.69, 0.74, 16.75], [2.79, 6.1, 17.4], [2.16, 3.59, 17.91], [2.71, 0.73, 18.26], [4.52, 4.6, 18.77], [1.18, 3.58, 19.42], [0.49, 1.8, 19.42], [1.18, 0.02, 19.43], [2.08, 5.38, 20.07], [2.68, 2.88, 20.65], [2.16, 0.04, 20.93], [0.33, 3.89, 21.47], [3.68, 2.87, 22.15], [4.4, 1.1, 22.11], [1.31, 5.72, 22.05], [2.82, 4.72, 22.76], [2.31, 2.21, 23.52], [0.32, 5.78, 23.56], [4.63, 3.29, 24.17], [1.2, 2.48, 24.97], [0.66, 0.58, 25.04], [3.67, 5.23, 24.73], [2.36, 4.0, 25.49], [4.72, 5.44, 26.2], [2.24, 6.71, 7.08], [4.71, 7.81, 8.02], [1.3, 6.46, 8.47], [3.27, 10.93, 8.23], [3.66, 9.13, 8.82], [2.08, 8.3, 9.38], [0.31, 12.18, 9.78], [4.56, 9.39, 10.32], [0.32, 6.79, 10.73], [1.25, 12.12, 11.34], [1.93, 10.35, 11.31], [1.25, 8.52, 11.41], [2.78, 7.55, 12.04], [4.59, 11.44, 12.54], [0.28, 8.55, 12.9], [2.08, 12.43, 13.41], [3.61, 11.41, 14.06], [2.92, 9.63, 14.07], [3.61, 7.84, 14.07], [2.08, 6.82, 14.72], [0.28, 10.7, 15.23], [4.59, 7.83, 15.58], [2.79, 11.71, 16.09], [1.26, 10.69, 16.74], [1.95, 8.91, 16.74], [1.26, 7.12, 16.75], [0.35, 12.49, 17.4], [4.59, 9.98, 17.91], [0.28, 7.11, 18.26], [2.08, 10.99, 18.77], [3.61, 9.97, 19.42], [2.92, 8.19, 19.42], [3.61, 6.4, 19.43], [4.52, 11.77, 20.07], [0.24, 9.27, 20.63], [4.6, 6.41, 20.92], [2.77, 10.29, 21.46], [1.22, 9.25, 22.14], [1.99, 7.49, 22.03], [3.71, 12.08, 22.08], [0.37, 11.13, 22.75], [4.76, 8.52, 23.42], [2.75, 12.17, 23.62], [2.14, 9.67, 24.1], [3.6, 8.82, 24.86], [2.9, 6.91, 24.71], [1.24, 11.56, 24.79], [4.68, 10.41, 25.31], [2.26, 11.39, 26.29], [0.99, 0.23, 48.9], [4.08, 11.27, 47.94], [4.07, 8.32, 47.92], [2.96, 0.21, 48.03], [0.59, 9.79, 48.19], [1.7, 9.79, 46.47], [1.96, 0.21, 46.2], [4.16, 8.2, 44.67], [4.17, 11.38, 44.67], [2.85, 9.79, 44.74], [0.6, 0.21, 44.63], [1.79, 0.21, 42.97], [1.79, 9.79, 42.97], [4.22, 11.38, 41.28], [4.22, 8.19, 41.27], [2.94, 0.21, 41.28], [0.64, 9.79, 41.28], [1.79, 9.79, 39.58], [1.79, 0.21, 39.58], [4.22, 8.19, 37.88], [4.22, 11.38, 37.88], [2.94, 9.79, 37.88], [0.64, 0.21, 37.88], [1.79, 0.21, 36.18], [1.79, 9.79, 36.18], [4.22, 11.38, 34.49], [4.22, 8.19, 34.48], [2.94, 0.21, 34.48], [0.64, 9.79, 34.48], [1.79, 9.79, 32.78], [1.79, 0.21, 32.79], [3.89, 8.14, 31.12], [4.27, 11.24, 31.31], [2.71, 9.81, 30.94], [0.56, 0.26, 31.18], [2.16, -0.11, 29.9], [1.03, 9.37, 29.57], [3.44, 10.07, 28.02], [4.61, 7.36, 28.22], [3.84, 11.98, 28.86], [3.44, 8.45, 26.74], [1.68, 5.61, 27.23], [0.99, 6.61, 48.9], [4.08, 4.88, 47.94], [4.07, 1.94, 47.92], [2.96, 6.6, 48.03], [0.59, 3.4, 48.19], [1.7, 3.41, 46.47], [1.96, 6.59, 46.2], [4.16, 1.82, 44.67], [4.17, 4.99, 44.67], [2.85, 3.41, 44.74], [0.6, 6.6, 44.63], [1.79, 6.59, 42.97], [1.79, 3.4, 42.97], [4.22, 4.99, 41.28], [4.22, 1.81, 41.27], [2.94, 6.59, 41.28], [0.64, 3.4, 41.28], [1.79, 3.4, 39.58], [1.79, 6.59, 39.58], [4.22, 1.8, 37.88], [4.22, 5.0, 37.88], [2.94, 3.4, 37.88], [0.64, 6.59, 37.88], [1.79, 6.59, 36.18], [1.79, 3.4, 36.18], [4.22, 4.99, 34.49], [4.22, 1.81, 34.48], [2.94, 6.59, 34.48], [0.64, 3.4, 34.48], [1.79, 3.4, 32.78], [1.79, 6.59, 32.79], [4.1, 1.83, 30.98], [3.9, 4.78, 31.16], [2.55, 3.2, 30.84], [0.21, 6.5, 31.44], [1.61, 6.21, 29.95], [1.82, 2.71, 28.88], [4.28, 3.96, 28.08], [4.28, 1.1, 27.95], [3.17, 5.69, 28.73], [0.75, 2.48, 27.0], [0.83, 11.55, 27.81]], "largest_force_eV_per_A": 0.025}, "notes_on_the_results": {"warnings": ["Ag₂O's bare levels, and so the dipole, are those of its partly filled plane, and may be far from a real surface's. So may the line-up, where the crystals hardly bond.", "The joined cell has rearranged, moving an atom of O in Ag₂O by 2.6 Å, and another search could end elsewhere.", "Alone, the slab of Ag₂O has rearranged, moving an atom of Ag by 2.3 Å. Its bare levels are that slab's, and the work is measured against it."]}, "run_times": ["structure search with the learned potential PET-MAD and D3 (182 atoms): 415 s on 16 vCPUs (Intel Xeon).", "r²SCAN+rVV10 potentials and edges of a bulk crystal in our DFT code, 2 runs (6 to 14 atoms): 4 to 8 s each on 16 vCPUs (AMD EPYC, Intel Xeon).", "HSE06 band edges of a bulk crystal in our DFT code, 2 runs (6 to 14 atoms): 6 to 19 s each on 16 vCPUs (AMD EPYC, Intel Xeon).", "r²SCAN+rVV10 relaxation of a slab in our DFT code, 3 runs (84 to 182 atoms): 102 to 2,408 s each on 16 vCPUs (Intel Xeon).", "r²SCAN+rVV10 single point of a slab in our DFT code, 3 runs (84 to 182 atoms): 62 to 481 s each on 16 vCPUs (AMD EPYC, Intel Xeon)."]}